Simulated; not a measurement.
{"formula": "Ti6NiIn2", "space_group": "P-62m", "property": "plasma frequency and Fermi velocity", "method": {"name": "r²SCAN", "program": "The DFT code and BoltzTraP2 26.3.1", "known_error": "In our tests on 28 metals, its plasma frequencies missed the measured ones by 13% in the median and were mostly too high, most of all in the magnets Fe and FeSn, at 1.7 and 2.6 times the measured."}, "notes": ["BoltzTraP2 interpolated the bands from 124 irreducible k-points. The sums over the Fermi surface are at 300 K, without spin–orbit coupling, averaged over magnetic domains. The plasma frequency is Drude's, unscreened. All electrons are taken to have one mean free path λ, which isn't calculated. Correlations that make electrons heavier are left out.", "These are the figures of the magnetic order that is given, and can change much with that order.", "The remaining notes are on the crystal's structure and ground state.", "r²SCAN can give a metal moments that are too large, or that the real one lacks, and can choose the wrong order."], "caution": "The crystal's structure or ground state is in some doubt; see the notes after the results.", "values": {"plasma_frequency_eV": 1.34, "rms_fermi_velocity_1e5_m_per_s": 1.44, "resistivity_times_mean_free_path_1e-16_ohm_m2": 43.0, "lowest_plasma_frequency_eV": 1.1, "highest_plasma_frequency_eV": 1.72, "resistivity_times_mean_free_path_along_best_axis_1e-16_ohm_m2": 29.8, "resistivity_times_mean_free_path_along_worst_axis_1e-16_ohm_m2": 55.3}, "structure": {"cell": {"a": 7.612, "c": 3.182}, "sites": [["Ti", "3f", 0.3772, 0, 0], ["Ti", "3g", 0.7559, 0, 0.5], ["Ni", "1a", 0, 0, 0], ["In", "2d", "1/3", "2/3", 0.5]], "relaxed_in": "r²SCAN", "starting_structure": "a guess, made by putting other elements into a known structure and scaling its cell"}, "ground_state": {"method": "r²SCAN", "program": "dft", "energy_above_hull_meV_per_atom": 37, "magnetic_order": "antiferromagnetic"}, "notes_on_the_results": {"notes": ["The plasma frequency is 1.10 eV in the ab plane and 1.72 along c, with a root mean square of 1.34. On their own k-mesh, these sums have 0.59 states per eV and atom at the Fermi level.", "The resistivity times λ is 55.3 × 10⁻¹⁶ Ω m² in the ab plane and 29.8 along c, with a harmonic mean of 43.0.", "The remaining notes are on the crystal's structure and ground state.", "In its magnetic order, a distortion shifts atoms by up to 0.01 Å, which is averaged out in the structure that is given."]}, "run_times": {"this_property": ["r²SCAN single point with band energies, 3 runs (18 atoms, 288 k-points, spin-polarised): from 66 s (bands at 52 k-points) to 2.9 min (bands at 320 k-points) on 16 vCPUs (AMD EPYC), summing to 6.1 min.", "BoltzTraP2, band interpolation and Boltzmann transport, 2 runs (18 atoms): 5 s (24 bands, 52 irreducible k-points) and 6 s (26 bands, 124 irreducible k-points) on 4 vCPUs (AMD EPYC).", "Together these used 98 vCPU-minutes."]}}